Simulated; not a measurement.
{"formula": "Cs3USe4", "space_group": "P2/c", "property": "effective masses", "method": {"name": "r²SCAN+rVV10 without spin–orbit coupling or phonons, as the bare bands' conductivity masses, averaged over each edge's carriers at 300 K", "program": "The DFT code and BoltzTraP2 26.3.1"}, "notes": ["A carrier's mass is the harmonic mean over directions.", "The distance to the next band is the least at one k-point, among the states within 0.1 eV of the edge.", "The moments are held in their order, which a real crystal may have lost at 300 K. Another order, even of nearly the same energy, can halve or double a heavy mass.", "Values are capped at 50 mₑ. A heavier mass is only rough, and the interpolation's noise can make it far too light.", "In reality an actinide's 5f bands are much changed by spin–orbit coupling and by correlation, which are left out, so the figures for any edge that is made of them are only a rough guide.", "The remaining notes are on the crystal's structure and ground state.", "A partly filled 5f shell has several states in r²SCAN, and a calculation can end in one that is up to 0.1 eV per atom above the lowest, with another gap and another ranking of the magnetic orders.", "The ground state's moments on uranium are the spins alone, without the orbital moments that spin–orbit coupling brings. The real moments on uranium, and their order, may be quite different, or they may vanish.", "r²SCAN puts the filled 5f levels of uranium too high and the empty ones too low, so the real gap may be much wider than r²SCAN's.", "With spin–orbit coupling a gap in r²SCAN+rVV10 is usually too narrow, so it needn't be nearer the real one than the gap without.", "r²SCAN+rVV10 can choose the wrong magnetic order, or give one to a crystal that really has none."], "caution": "Some of these results are doubtful; see the notes after them.", "values": {"electron_mass_mₑ": "over 50", "electron_masses_by_direction_mₑ": {"along c": 21, "along b": "over 50", "normal to the bc plane": "over 50"}, "electron_density_of_states_mass_mₑ": 17, "effective_density_of_conduction_states_at_300_K_per_cm3": 1.8e+21, "distance_to_the_next_conduction_band_of_its_spin_eV": 0.0, "hole_mass_mₑ": 11, "hole_masses_by_direction_mₑ": {"along b": 5.0, "at 18° from the normal to the bc plane": 18, "at 18° from c": "over 50"}, "hole_density_of_states_mass_mₑ": 8.1, "effective_density_of_valence_states_at_300_K_per_cm3": 5.8e+20, "distance_to_the_next_valence_band_of_its_spin_eV": 0.0}, "structure": {"cell": {"a": 8.707, "b": 9.75, "c": 7.63, "beta": 108.41}, "sites": [["Cs", "2e", 0, 0.0979, 0.25], ["Cs", "2e", 0, 0.6051, 0.25], ["Cs", "2f", 0.5, 0.3953, 0.25], ["U", "2f", 0.5, 0.89, 0.25], ["Se", "4g", 0.2893, 0.3008, 0.5582], ["Se", "4g", 0.3264, 0.097, 0.007]], "relaxed_in": "r²SCAN+rVV10", "starting_structure": "a guess, made by putting other elements into another crystal's structure, and relaxing or resizing it with learned potentials"}, "ground_state": {"method": "r²SCAN+rVV10", "program": "dft", "energy_above_hull_meV_per_atom": 0, "magnetic_order": "antiferromagnetic"}, "notes_on_the_results": {"notes": ["Electrons: 21.3 mₑ along c, over 560 along b and over 560 normal to the bc plane, with a harmonic mean of 60. Their density-of-states mass, with all bands and valleys, is 17.1 mₑ. Two bands of one spin meet at the edge, to within 5 meV.", "Holes: 5.01 mₑ along b, 17.5 at 18° from the normal to the bc plane and 160 at 18° from c, with a harmonic mean of 11.4. Their density-of-states mass, with all bands and valleys, is 8.12 mₑ. At the edge's own wavevector, the next band of its spin lies 0.04 eV lower. Among the states within 0.1 eV of the edge, that vertical distance falls to zero.", "HSE06 puts a band edge in another valley, so the masses may differ from these.", "The gap of these bands, 1.18 eV, is well under HSE06's, 1.98, so their edges may be other states than the real ones, or have other shapes.", "The magnetic cell is twice as large as the crystal's primitive cell. That folds the bands, so the next band can be the same one, brought from another wavevector.", "The remaining notes are on the crystal's structure and ground state.", "The ground state's band edges weren't searched for again with spin–orbit coupling, so its gap with that may be too wide."], "on_the_method": {"known_error": "We have no test on magnets or on bands as narrow as its electrons' and holes', whose masses depend strongly on the functional, and whose real carriers often hop as small polarons."}}, "run_times": {"this_property": ["r²SCAN+rVV10 single point with band energies, 5 runs (32 atoms, 36 k-points, spin-polarised): from 58 s (bands at 2 k-points) to 8.0 min (bands at 320 k-points) on 16 vCPUs (Intel Xeon), summing to 22 min.", "BoltzTraP2, band interpolation and Boltzmann transport (32 atoms, 32 bands, 96 irreducible k-points): 4 s on 4 vCPUs (AMD EPYC).", "Together these used 5.9 vCPU-hours."]}}